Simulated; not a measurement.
{"series": "The midpoint of the slip by 1/6[1 1 -2] on (1 1 1) in fcc Cu(1−x)Zn(x)", "what_changes": "the composition", "about": "These values are gathered from the members' own records, and the series may have further members that aren't given here. A pair of members is compared in the methods that have both. The methods disagree on it if two put it in opposite orders, each by more than any stated margin, and it's otherwise too close to tell if one is within that margin. Signs are counted likewise. A percentage is null where the mean size is within the margin. Agreement between methods doesn't show that they're right.", "quantities": [{"quantity": "the fault's energy, in mJ/m²", "methods_and_checks": ["r²SCAN relaxed a member in the DFT code, with plane waves and PAW, and any other functional is a single point on that structure, scaled to its own volume but for HSE06 and TASK. The energy of slip hasn't been checked against measurements."], "members": [{"member": "x = 0", "r2SCAN": 185.0, "PBEsol": 190.0, "RPBE": 151.0}, {"member": "x = 0.083", "note": "Its 3 quasirandom cells span 0.3 mJ/m².", "r2SCAN": 172.0, "PBEsol": 175.0, "RPBE": 142.0}, {"member": "x = 0.167", "note": "Its 3 quasirandom cells span 1.1 mJ/m².", "r2SCAN": 154.0, "PBEsol": 156.0, "RPBE": 127.0}, {"member": "x = 0.25", "note": "Its 3 quasirandom cells span 0.9 mJ/m².", "r2SCAN": 146.0, "PBEsol": 147.0, "RPBE": 119.0}, {"member": "x = 0.333", "note": "Its 3 quasirandom cells span 2.6 mJ/m².", "r2SCAN": 131.0, "PBEsol": 132.0, "RPBE": 111.0}], "agreement": {"margin": 3.0, "all methods": {"on_each_member's_sign": {"agree": 5, "disagree": 0}, "on_each_pair's_order": {"agree": 10, "disagree": 0}}, "PBEsol against r2SCAN": {"on_each_member's_sign": {"agree": 5, "disagree": 0}, "on_each_pair's_order": {"agree": 10, "disagree": 0}, "mean_difference": 2.4, "mean_absolute_difference_as_percent_of_the_mean_size": 1.5, "mean_absolute_difference_in_changes_between_members_as_percent_of_their_mean_size": 7.5}, "RPBE against r2SCAN": {"on_each_member's_sign": {"agree": 5, "disagree": 0}, "on_each_pair's_order": {"agree": 10, "disagree": 0}, "mean_difference": -27.6, "mean_absolute_difference_as_percent_of_the_mean_size": 17.5, "mean_absolute_difference_in_changes_between_members_as_percent_of_their_mean_size": 23.1}}}]}